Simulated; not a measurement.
{"material": "Pm-3m TaIr₃(100) on P4/nmm SnO(001)", "family": "metals on semiconductors and insulators", "design": {"substrate": "SnO", "film": "TaIr3", "fit": 1}, "method": "One abrupt interface between two stoichiometric slabs in vacuum, at 0 K, with the film strained to the substrate. Indices are on the axes of each space group's standard setting. Each crystal was relaxed beforehand in r²SCAN+rVV10 in VASP. The learned potential PET-MAD ranked its faces and endings, and with D3 chose the arrangement, and but for magnetic metals and some other magnets set the film's thinning and inner displacements and each slab's far face, which DFT holds as they are. r²SCAN+rVV10 in our DFT code (PAW, 480 eV, dipole correction) relaxed up to 6 Å on each side of the interface, and the same atoms of each slab alone, for up to three pairs of endings. The values are those of the pair with the highest work of separation less the cost of its two cuts, which is the potential's less what the bare slabs gain in DFT. Band edges are those of the unstrained bulk crystals in HSE06, plus any spin–orbit shift from r²SCAN in VASP, lined up by the atoms' potentials in each slab's middle, and followed to the interface along any field there.", "check_against_measurements": {"summary": "The barriers were compared with published measurements on 249 pairs, whatever face was measured and with a pair's two barriers related by its measured gap, and were 0.45 eV off for electrons and 0.53 for holes (root mean square), with the largest misses on wide gaps. Their differences between two substrates under one metal beat predicting none, though for electrons only narrowly without the gaps of over 5 eV, but those between two metals on one substrate didn't: they were 0.44 eV off against 0.38, though 70% of those measured at 0.2 eV or more had the right sign. The works were compared with those of 62 pairs, mostly from liquid drops on ceramics or glass and then raised by 28% (the median by which the solid metals' calculated surface energies exceed their liquids' measured surface tensions), and were 0.76 J/m² too high on average, most of all on nitrides, SiC and diamond, and their differences were worse than predicting none (1.04 against 0.54 J/m²). The dipole is unchecked. Where two metals' barriers were calculated to differ by 0.65 eV or more, the measured difference was typically a third of that, so a ranking of metals is the calculation's, and may not hold in real contacts. The 25 electron barriers that were calculated at 0.6 eV or less, with 1.5 eV or more for holes, were 0.5 eV too low on average. About a fifth of the library was added after this comparison: most of its magnets, ordered alloys and semimetals, every crystal of over 24 atoms, and those with Pr, Nd or a noble gas. Eleven electron barriers with those metals, seven of them Cr's, were then 0.77 eV off, or 0.43 without Cr on BN, which was 2.2 eV too low. Three more were stopped unfinished.", "properties": {"electron barrier": {"bar": "missed, with an error in a change of substrate of 0.63 eV, against a bar of 0.40 and 1.31 for predicting no change", "least_change_taken_as_resolved": "0.65 eV"}, "hole barrier": {"bar": "missed, with an error in a change of substrate of 0.80 eV, against a bar of 0.40 and 1.71 for predicting no change", "least_change_taken_as_resolved": "0.8 eV"}}, "failed": {"a barrier's change between two metals on one substrate": "an error of 0.44 eV, against a bar of 0.40 and 0.38 for predicting no change", "work of separation": "an error in a change of 1.04 J/m², against a bar of 0.45 and 0.54 for predicting no change"}}, "known_limit": "Against measurements of liquid metals on crystals with a gap, this method's works of separation did worse than predicting no change. They are those of ideal, clean faces, and can be many times the measured ones, above all on diamond, SiC and nitrides.", "warnings": ["Nothing tests whether the two crystals would react, or whether this interface could be grown. Other faces, endings or oxygen contents can give very different values."], "caution": "Some of these results are doubtful; see the notes after them.", "substrate": {"formula": "SnO", "space_group": "P4/nmm", "lattice_lengths_A": [3.797, 3.797, 4.771], "face": "(001)", "cells_in_the_ending": 1, "outer_planes_before_relaxing": "Sn, O₂ at 1.2 Å, Sn at 2.3 Å", "hse06_gap_eV": 0.24, "r2scan_rvv10_gap_without_spin_orbit_coupling_eV": -0.01, "spin_orbit_coupling_included": true, "bare_ionisation_energy_eV": 4.37, "bare_electron_affinity_eV": 4.13}, "film": {"formula": "TaIr3", "space_group": "Pm-3m", "lattice_lengths_A": [3.886, 3.886, 3.886], "face": "(100)", "cells_in_the_ending": 1, "outer_planes_before_relaxing": "TaIr, Ir₂ at 1.9 Å", "note": "The lattice lengths are the unstrained crystal's, and the bare levels the strained film's.", "bare_work_function_eV": 5.2}, "fit": "1 cell of TaIr₃(100) on 1 of SnO(001), with [001] along [100], in 14.4 Å² and 32 atoms; the film is strained by −2.3% and −2.3% in the plane and +1.7% along its normal", "values": {"electron_barrier_eV": -0.37, "hole_barrier_eV": 0.61, "work_of_separation_J_per_m2": 2.4, "shortest_distance_across_A": 2.48, "interface_dipole_eV": 1.44}, "standard_errors": {"work_of_separation_J_per_m2": 0.01, "electron_barrier_eV": 0.46, "hole_barrier_eV": 0.46, "interface_dipole_eV": 0.52, "shortest_distance_across_A": 0.16}, "definitions": {"electron_barrier_eV": "The substrate's conduction edge less the Fermi level.", "hole_barrier_eV": "The Fermi level less the substrate's valence edge.", "work_of_separation_J_per_m2": "The energy to part the interface into two relaxed slabs, with the film still strained.", "shortest_distance_across_A": "The shortest distance between an atom of the substrate and one of the film.", "interface_dipole_eV": "How far joining raises the film's levels against the substrate's, from where a common vacuum level puts them.", "standard_errors": "Rough allowances for tied endings, a field in a slab, charge in r²SCAN's bands or a semimetal's gap on the k-mesh. They aren't statistical, and leave out the method's own error."}, "search": ["the learned potential PET-MAD, with D3's dispersion, relaxed 32 placings of 2 pairs of endings, and has a work of separation of 2.49 J/m² for this one", "SnO ends, before relaxing and in one cell of its face, in Sn, O₂ at 1.2 Å, Sn at 2.3 Å", "TaIr₃ ends, before relaxing and in one cell of its face, in TaIr, Ir₂ at 1.9 Å"], "other_endings": ["in the same DFT with TaIr₃ ending in Ir₂, TaIr at 1.9 Å, which ranks 0.04 J/m² behind: electron barrier 0.18 eV, hole barrier 0.07 eV, dipole +0.72 eV and work of separation 2.39 J/m² (its joined cell's furthest atom, of Sn, moved 0.15 Å; less sure, for charge in r²SCAN's own bands)", "another pair of endings ties with the first, in this ranking or in the potential's alone, so its values could have come first"], "bonding": "shortest distance across 2.48 Å (Ir–Sn, the film's atom first); contacts within 1.17 times their covalent radii and 0.7 Å of both atoms' shortest: Ir–Sn 6.9 per nm² at 2.48 Å", "structure": {"cell_A": [[3.797, 0.0, 0.0], [0.0, 3.797, 0.0], [0.0, 0.0, 48.0]], "symbols": "Sn O O Sn Sn O O Sn Sn O O Sn Sn O O Sn Sn O O Sn Ir Ir Ta Ir Ir Ir Ta Ir Ir Ir Ta Ir", "substrate_atoms": 20, "positions_from_the_learned_potential_A": [[3.79, 1.9, 7.11], [3.79, 0.0, 8.27], [1.89, 1.9, 8.27], [1.89, 0.0, 9.42], [0.0, 1.9, 12.01], [0.0, 0.0, 13.17], [1.9, 1.9, 13.17], [1.9, 0.0, 14.32], [0.0, 1.9, 16.78], [0.0, 0.0, 17.94], [1.9, 1.9, 17.94], [1.9, 0.0, 19.09], [0.0, 1.9, 21.56], [0.0, 0.0, 22.71], [1.9, 1.9, 22.71], [1.9, 0.0, 23.86], [0.01, 1.89, 26.33], [0.01, 3.79, 27.51], [1.9, 1.89, 27.51], [1.91, 3.79, 28.59], [1.91, 1.88, 40.89], [0.01, 3.78, 40.89], [0.0, 1.88, 39.05], [1.9, 3.78, 39.02], [1.9, 1.88, 37.02], [0.0, 3.78, 37.02], [0.0, 1.88, 35.1], [1.9, 3.78, 35.05], [1.9, 1.88, 33.04], [0.0, 3.78, 33.04], [0.01, 1.88, 31.14], [1.9, 3.78, 31.08]], "relaxed_positions_A": [[3.79, 1.9, 7.11], [3.79, 0.0, 8.27], [1.89, 1.9, 8.27], [1.89, 0.0, 9.42], [0.0, 1.9, 12.01], [0.0, 0.0, 13.17], [1.9, 1.9, 13.17], [1.9, 0.0, 14.32], [0.0, 1.9, 16.78], [0.0, 0.0, 17.94], [1.9, 1.9, 17.94], [1.9, 0.0, 19.09], [0.0, 1.9, 21.56], [0.0, 0.0, 22.71], [1.9, 1.9, 22.71], [1.9, 0.0, 23.86], [0.0, 1.89, 26.3], [0.0, 3.79, 27.48], [1.9, 1.89, 27.48], [1.9, 3.79, 28.59], [1.91, 1.88, 40.9], [0.01, 3.78, 40.9], [0.0, 1.89, 39.06], [1.9, 3.78, 39.03], [1.9, 1.89, 37.03], [0.0, 3.78, 37.03], [0.0, 1.89, 35.11], [1.9, 3.78, 35.05], [1.9, 1.89, 33.05], [0.0, 3.78, 33.05], [0.0, 1.89, 31.19], [1.9, 3.78, 31.08]], "largest_force_eV_per_A": 0.02}, "notes_on_the_results": {"warnings": ["r²SCAN all but closes SnO's gap, so its edges are less sure.", "The Fermi level has reached r²SCAN's own conduction band, whose carriers hold it back, so the barriers are less sure. The edges are read just behind the relaxed atoms.", "A negative barrier's size isn't reliable, since the edges were corrected after the charge had settled, and the k-mesh misses the band's extremum. It means that there is little or no barrier, and that the other is about the gap."]}, "run_times": ["structure search with the learned potential PET-MAD and D3 (32 atoms): 91 s on 16 vCPUs (Intel Xeon).", "r²SCAN+rVV10 potentials and edges of a bulk crystal in our DFT code (4 atoms): 7 s on 16 vCPUs (Intel Xeon).", "HSE06 band edges of a bulk crystal in our DFT code (4 atoms): 8 s on 16 vCPUs (AMD EPYC).", "r²SCAN+rVV10 relaxation of a slab in our DFT code, 5 runs (12 to 32 atoms): 18 to 91 s each on 16 vCPUs (AMD EPYC, Intel Xeon).", "r²SCAN+rVV10 single point of a slab in our DFT code, 5 runs (12 to 32 atoms): 10 to 164 s each on 16 vCPUs (AMD EPYC, Intel Xeon)."]}